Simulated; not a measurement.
{"formula": "MgIn11", "space_group": "P4/mmm", "property": "Bader charges", "method": {"name": "r²SCAN, with Bader's analysis of the density", "program": "our DFT code", "known_error": "In our tests on over 100 crystals, our DFT code's and VASP's mean charges of an element differed by 0.01 e in the median, and by about 0.3 e at most, in perchlorates, where our DFT code's match a calculation with all the electrons."}, "notes": ["Sites are numbered by element in the order of the structure's list, and are given only where an element's atoms differ by 0.05 e or more.", "A Bader charge is not an oxidation state: in a salt it's usually smaller, and in an alloy it also counts how the atoms share the space.", "Our own script averages the atoms' charges, and gives any maximum of the density on a bond between two like atoms of a non-metal or metalloid to those atoms.", "Electrons between the atoms, as in an electride, count as an atom's unless the density has a maximum there."], "values": {"mean_charges_e": {"Mg": 1.42, "In": -0.13}, "charges_of_unlike_sites_e": {"In1": -0.62, "In2": 0.0, "In3": 0.02, "In4": 0.0, "In5": -0.22}, "mean_basin_volumes_Å3": {"Mg": 8.6, "In": 27.2}}, "structure": {"cell": {"a": 4.5, "c": 15.195}, "sites": [["Mg", "1a", 0, 0, 0], ["In", "1c", 0.5, 0.5, 0], ["In", "2e", 0, 0.5, 0.5], ["In", "2g", 0, 0, 0.3292], ["In", "2h", 0.5, 0.5, 0.327], ["In", "4i", 0, 0.5, 0.157]], "relaxed_in": "r²SCAN", "starting_structure": "a guess, made by putting other elements into another crystal's structure, and relaxing or resizing it with learned potentials"}, "ground_state": {"method": "r²SCAN", "program": "our DFT code", "energy_above_hull_meV_per_atom": 22, "magnetic_order": "none"}, "run_times": {"this_property": ["Our DFT code, r²SCAN single point with Bader charges (12 atoms, 288 k-points): 29 s on 4 vCPUs (AMD EPYC)."]}}